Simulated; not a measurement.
{"series": "Local modes of F_O–N_O in hexagonal La₂O₃, by charge", "what_changes": "the charge", "about": "These values are gathered from the members' own records, and the series may have further members that aren't given here. A pair of members is compared in the methods that have both. The methods disagree on it if two put it in opposite orders, each by more than any stated margin, and it's otherwise too close to tell if one is within that margin. Signs are counted likewise. A percentage is null where the mean size is within the margin. Agreement between methods doesn't show that they're right.", "quantities": [{"quantity": "the harmonic wavenumber of the highest local vibrational mode of the defect's light atoms and their neighbours, in cm⁻¹", "methods_and_checks": ["Plane-wave PAW DFT in VASP, by finite displacements, in cells of 64 to 224 sites. Each method relaxes the defect itself, on one fixed lattice. A mode counts as local only outside the host's phonon bands, so a defect with none may still vibrate faster than one whose mode lies in a gap between them. Another method's value is for the mode that is highest in r²SCAN, though it may not be that method's own highest. It's r²SCAN's value times their ratio, which may be from a smaller cell or fewer k-points. A small v is a vacancy. For modes of heavier atoms, r²SCAN passed a check against 45 measured lines in semiconductors, with none in an oxide. It found no mode for one. Its harmonic values of the rest were 2.0% off on average and 9% at worst, and its changes between defects in one host were 8% off, with the right sign in 269 of the 270 that were over 3%. HSE06 was about 2% off, and PBEsol and RPBE 3 to 4% too low."], "members": [{"member": "-2", "note": "In r²SCAN it lies 5% above the host's phonon bands, but so near them that the longest longitudinal optical waves, which the cell lacks, may reach it. The light atom with the largest share is N (69%), which is nearest to La at 2.26 Å and La at 2.32 Å.", "r²SCAN": 582.0, "HSE06": 602.0, "PBEsol": 556.0, "RPBE": 574.0}, {"member": "0", "note": "In r²SCAN it lies 3% above the host's phonon bands, but so near them that the longest longitudinal optical waves, which the cell lacks, may reach it. The light atom with the largest share is N (58%), which is nearest to La at 2.33 Å and La at 2.33 Å.", "r²SCAN": 570.0, "HSE06": 574.0, "PBEsol": 548.0, "RPBE": 558.0}], "agreement": {"margin": 10.0, "all methods": {"on_each_member's_sign": {"agree": 2, "disagree": 0}, "on_each_pair's_order": {"agree": 0, "disagree": 0, "too_close_to_tell": 1}}, "HSE06 against r²SCAN": {"on_each_member's_sign": {"agree": 2, "disagree": 0}, "on_each_pair's_order": {"agree": 1, "disagree": 0}, "mean_difference": 12.0, "mean_absolute_difference_as_percent_of_the_mean_size": 2.1, "mean_absolute_difference_in_changes_between_members_as_percent_of_their_mean_size": 133.3}, "PBEsol against r²SCAN": {"on_each_member's_sign": {"agree": 2, "disagree": 0}, "on_each_pair's_order": {"agree": 0, "disagree": 0, "too_close_to_tell": 1}, "mean_difference": -24.0, "mean_absolute_difference_as_percent_of_the_mean_size": 4.2, "mean_absolute_difference_in_changes_between_members_as_percent_of_their_mean_size": 33.3}, "RPBE against r²SCAN": {"on_each_member's_sign": {"agree": 2, "disagree": 0}, "on_each_pair's_order": {"agree": 1, "disagree": 0}, "mean_difference": -10.0, "mean_absolute_difference_as_percent_of_the_mean_size": 1.7, "mean_absolute_difference_in_changes_between_members_as_percent_of_their_mean_size": 33.3}}}]}